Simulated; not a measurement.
{"material": "F-43m InSb(111)A on R-3m Sr₂NI(10-14)", "family": "junctions of semiconductors and insulators", "design": {"substrate": "Sr2NI", "film": "InSb", "fit": 1}, "method": "One abrupt interface between two stoichiometric slabs in vacuum, at 0 K, with the film strained to the substrate. Indices are on the axes of each space group's standard setting. Each crystal was relaxed beforehand in r²SCAN+rVV10 in VASP. The learned potential PET-MAD ranked its faces and endings, and with D3 chose the arrangement, and but for magnetic metals and some other magnets set the film's thinning and inner displacements and each slab's far face, which DFT holds as they are. r²SCAN+rVV10 in our DFT code (PAW, 480 eV, dipole correction) relaxed up to 6 Å on each side of the interface, and the same atoms of each slab alone, for up to three pairs of endings. The values are those of the pair with the highest work of separation less the cost of its two cuts, which is the potential's less what the bare slabs gain in DFT. Band edges are those of the unstrained bulk crystals in HSE06, plus any spin–orbit shift from r²SCAN in VASP, lined up by the atoms' potentials in each slab's middle, and followed to the interface along any field there.", "check_against_measurements": {"summary": "The valence offsets were compared with published measurements on 103 pairs, whatever face was measured, and the conduction offsets on 40, many of them derived from measured gaps. They were 0.91 and 0.93 eV off (root mean square). Half of the valence offsets were within 0.38 eV, but 19 missed by over 1 eV, and the worst by 3.9 eV. Sorted afterwards, those with a face that is said to be made neutral by a partly filled plane, or with a warning of a field, did no better than predicting no change, and those with a gap of over 6 eV were about 1.2 eV off. The work and the dipole are unchecked. About a fifth of the library was added after this comparison: most of its magnets, ordered alloys and semimetals, every crystal of over 24 atoms, and those with Pr, Nd or a noble gas.", "properties": {"valence offset": {"bar": "missed, with a mean error in a change of 0.92 eV, against a bar of 0.35 and 1.76 for predicting no change", "least_change_taken_as_resolved": "0.95 eV"}, "conduction offset": {"bar": "missed, with a mean error in a change of 0.70 eV, against a bar of 0.35 and 1.42 for predicting no change", "least_change_taken_as_resolved": "0.95 eV"}}}, "known_limit": "Our DFT code often warns that a k-mesh, which is shifted off Γ, lacks the crystal's symmetry. For 107 bulk crystals with that warning, the HSE06 gaps were within 0.1 eV of VASP's. Its effect on the slabs is untested.", "warnings": ["Nothing tests how far the two crystals would react in time, or whether this interface could be grown. Other faces, endings or oxygen contents can give very different values."], "caution": "Some of these results are doubtful; see the notes after them.", "substrate": {"formula": "Sr2NI", "space_group": "R-3m", "lattice_lengths_A": [4.003, 4.003, 23.135], "face": "(10-14)", "cells_in_the_ending": 1, "outer_planes_before_relaxing": "Sr, NI at 0.3 Å, Sr at 0.6 Å, Sr at 3.0 Å", "on_the_relaxed_bare_face": "each element's outermost atom lies at a depth of 0.0 Å for I, 0.2 Å for Sr and 0.7 Å for N", "hse06_gap_eV": 2.8, "r2scan_rvv10_gap_without_spin_orbit_coupling_eV": 2.2, "spin_orbit_coupling_included": true, "bare_ionisation_energy_eV": 4.11, "bare_electron_affinity_eV": 1.31}, "film": {"formula": "InSb", "space_group": "F-43m", "lattice_lengths_A": [6.528, 6.528, 6.528], "face": "(111)A", "cells_in_the_ending": 4, "outer_planes_before_relaxing": "In₃, Sb₄ at 0.9 Å", "on_the_relaxed_bare_face": "each element's outermost atom lies at a depth of 0.0 Å for Sb and 0.0 Å for In", "note": "The lattice lengths are the unstrained crystal's, and the bare levels the strained film's.", "hse06_gap_eV": 0.09, "r2scan_rvv10_gap_without_spin_orbit_coupling_eV": 0.09, "spin_orbit_coupling_included": true, "bare_ionisation_energy_eV": 4.09, "bare_electron_affinity_eV": 4.0}, "fit": "8 cells of InSb(111)A on 4 of Sr₂NI(10-14), with [10-1] along [20-2-1], in 144.0 Å² and 208 atoms; the film is strained by +0.1% and −2.6% in the plane and +0.9% along its normal", "values": {"valence_offset_eV": 1.39, "conduction_offset_eV": -1.32, "work_of_separation_J_per_m2": 0.71, "shortest_distance_across_A": 2.27, "interface_dipole_eV": 1.38, "alignment": "straddling (type I), with the lower conduction edge in InSb and the higher valence edge in InSb"}, "standard_errors": {}, "definitions": {"valence_offset_eV": "The film's valence edge less the substrate's.", "conduction_offset_eV": "The film's conduction edge less the substrate's.", "work_of_separation_J_per_m2": "The energy to part the interface into two relaxed slabs, with the film still strained.", "shortest_distance_across_A": "The shortest distance between an atom of the substrate and one of the film.", "interface_dipole_eV": "How far joining raises the film's levels against the substrate's, from where a common vacuum level puts them."}, "search": ["the learned potential PET-MAD, with D3's dispersion, relaxed 32 placings of 2 pairs of endings, and has a work of separation of 0.76 J/m² for this one", "Sr₂NI ends, before relaxing and in one cell of its face, in Sr, NI at 0.3 Å, Sr at 0.6 Å, Sr at 3.0 Å", "InSb(111)A is made neutral by a partly filled outer plane, and ends, before relaxing and in 4 cells of its face, in In₃, Sb₄ at 0.9 Å"], "other_endings": ["in the same DFT with InSb ending in Sb, In₄ at 2.8 Å, which ranks 0.11 J/m² behind: valence offset +1.27 eV, conduction offset −1.44 eV, dipole +1.71 eV and work of separation 0.75 J/m², with a bare ionisation energy of 4.55 eV for InSb and Sb–N nearest across (its joined cell's furthest atom, of Sb, moved 2.45 Å; less sure, for a rearranged joined cell and a rearranged bare slab)"], "bonding": "shortest distance across 2.27 Å (In–N, the film's atom first); contacts within 1.17 times their covalent radii and 0.7 Å of both atoms' shortest: In–N 2.1 per nm² at 2.27–2.32 Å, Sb–Sr 6.3 per nm² at 3.19–3.77 Å, In–I 0.7 per nm² at 3.24 Å", "structure": {"cell_A": [[0.0, 8.991, 0.0], [-16.011, 0.0, 0.0], [0.0, 0.0, 56.0]], "symbols": "Sr N I Sr Sr N I Sr Sr N I Sr Sr N I Sr Sr N I Sr Sr N I Sr Sr N I Sr Sr N I Sr Sr N I Sr Sr N I Sr Sr N I Sr Sr N I Sr Sr N I Sr Sr N I Sr Sr N I Sr Sr N I Sr Sr N I Sr Sr N I Sr Sr N I Sr Sr N I Sr Sr N I Sr Sr N I Sr Sr N I Sr Sr N I Sr Sr N I Sr Sr N I Sr Sr N I Sr Sr N I Sr In Sb Sb Sb Sb In In In In Sb Sb Sb Sb In In In In Sb Sb Sb Sb In In In In Sb Sb Sb Sb In In In In Sb Sb Sb Sb In In In In Sb Sb Sb Sb In In In In Sb Sb Sb Sb In In In In Sb Sb Sb Sb In In In In Sb Sb Sb Sb In In In In Sb Sb Sb Sb In In In In Sb Sb Sb Sb In In In In Sb Sb Sb Sb In In In", "substrate_atoms": 112, "positions_from_the_learned_potential_A": [[-10.01, 5.63, 7.24], [-8.01, 7.15, 7.71], [-8.01, 2.68, 7.07], [-10.01, 8.93, 7.77], [-12.01, 7.33, 10.17], [-10.01, 0.1, 10.4], [-10.01, 4.5, 10.36], [-8.0, 1.79, 10.66], [-10.01, 0.14, 13.04], [-8.01, 1.86, 13.36], [-8.01, 6.36, 13.36], [-10.01, 3.58, 13.67], [-12.01, 1.92, 16.01], [-10.01, 3.64, 16.33], [-10.01, 8.14, 16.33], [-8.01, 5.37, 16.64], [-10.01, 3.71, 18.99], [-8.01, 5.43, 19.3], [-8.01, 0.93, 19.3], [-10.01, 7.15, 19.62], [-12.01, 5.48, 21.95], [-9.97, 7.2, 22.24], [-9.99, 2.73, 22.24], [-8.03, 8.89, 22.6], [-10.13, 7.31, 25.01], [-12.0, 0.11, 24.86], [-11.99, 4.57, 25.22], [-10.15, 1.69, 25.41], [-6.0, 5.63, 7.24], [-4.01, 7.15, 7.71], [-4.01, 2.68, 7.07], [-6.01, 8.93, 7.77], [-8.01, 7.33, 10.17], [-6.01, 0.1, 10.4], [-6.0, 4.5, 10.36], [-4.0, 1.79, 10.66], [-6.0, 0.14, 13.04], [-4.0, 1.86, 13.36], [-4.0, 6.36, 13.36], [-6.0, 3.58, 13.67], [-8.01, 1.92, 16.01], [-6.0, 3.64, 16.33], [-6.0, 8.14, 16.33], [-4.0, 5.37, 16.64], [-6.0, 3.71, 18.99], [-4.0, 5.43, 19.3], [-4.0, 0.93, 19.3], [-6.0, 7.15, 19.62], [-8.01, 5.5, 21.97], [-5.99, 7.28, 22.33], [-6.02, 2.7, 22.25], [-4.02, 8.97, 22.61], [-5.98, 7.33, 25.1], [-8.05, 0.02, 25.27], [-8.04, 4.62, 25.18], [-6.13, 1.92, 25.45], [-2.0, 5.63, 7.24], [-0.0, 7.15, 7.71], [-0.0, 2.68, 7.07], [-2.0, 8.93, 7.77], [-4.01, 7.33, 10.17], [-2.0, 0.1, 10.4], [-2.0, 4.5, 10.36], [-16.01, 1.79, 10.66], [-2.0, 0.14, 13.04], [-0.0, 1.86, 13.36], [-0.0, 6.36, 13.36], [-2.0, 3.58, 13.67], [-4.0, 1.92, 16.01], [-2.0, 3.64, 16.33], [-2.0, 8.14, 16.33], [-0.0, 5.37, 16.64], [-2.0, 3.71, 18.99], [0.0, 5.43, 19.3], [-0.0, 0.93, 19.3], [-2.0, 7.15, 19.62], [-4.01, 5.53, 21.99], [-2.02, 7.27, 22.33], [-1.99, 2.7, 22.24], [-15.99, 8.89, 22.61], [-2.03, 7.26, 25.03], [-4.02, 0.32, 25.28], [-3.97, 4.62, 25.15], [-1.91, 1.81, 25.42], [-14.01, 5.63, 7.24], [-12.01, 7.15, 7.71], [-12.01, 2.68, 7.07], [-14.01, 8.93, 7.77], [-0.0, 7.33, 10.17], [-14.01, 0.1, 10.4], [-14.01, 4.5, 10.36], [-12.01, 1.79, 10.66], [-14.01, 0.14, 13.04], [-12.01, 1.86, 13.36], [-12.01, 6.36, 13.36], [-14.01, 3.58, 13.67], [-16.01, 1.92, 16.01], [-14.01, 3.64, 16.33], [-14.01, 8.14, 16.33], [-12.01, 5.37, 16.64], [-14.01, 3.71, 18.99], [-12.01, 5.43, 19.3], [-12.01, 0.93, 19.3], [-14.01, 7.15, 19.62], [-16.01, 5.49, 21.96], [-14.05, 7.18, 22.25], [-14.02, 2.71, 22.32], [-12.01, 8.94, 22.45], [-13.91, 7.29, 24.92], [-0.0, 8.91, 25.26], [-15.93, 4.54, 25.21], [-13.83, 1.58, 25.7], [-1.8, 1.43, 48.93], [-4.48, 5.91, 47.73], [-8.5, 8.12, 47.45], [-4.39, 1.42, 47.5], [-8.51, 3.71, 47.47], [-11.19, 3.54, 46.47], [-7.09, 1.43, 46.58], [-11.19, 8.28, 46.47], [-6.98, 5.9, 46.48], [-11.09, 3.67, 43.66], [-7.08, 1.43, 43.66], [-11.09, 8.17, 43.66], [-7.08, 5.92, 43.66], [-9.73, 5.92, 42.68], [-5.73, 3.67, 42.68], [-9.73, 1.43, 42.68], [-5.73, 8.17, 42.68], [-9.75, 5.92, 39.86], [-5.75, 3.67, 39.86], [-9.75, 1.43, 39.86], [-5.75, 8.17, 39.86], [-8.39, 8.17, 38.88], [-4.39, 5.92, 38.88], [-8.39, 3.67, 38.88], [-4.39, 1.43, 38.88], [-8.42, 8.17, 36.06], [-4.42, 5.92, 36.06], [-8.42, 3.67, 36.06], [-4.42, 1.43, 36.06], [-7.06, 1.43, 35.08], [-11.06, 3.67, 35.08], [-7.06, 5.92, 35.08], [-11.06, 8.17, 35.08], [-7.03, 1.32, 32.26], [-11.01, 3.77, 32.28], [-7.0, 5.75, 32.27], [-11.1, 8.23, 32.29], [-5.61, 3.49, 31.2], [-9.63, 6.06, 31.34], [-5.76, 8.03, 31.22], [-9.69, 1.47, 31.37], [-5.27, 3.44, 28.4], [-9.49, 6.16, 28.5], [-5.68, 7.46, 28.45], [-9.97, 1.58, 28.57], [-8.09, 8.71, 27.51], [-4.13, 0.6, 27.57], [-8.09, 3.67, 28.43], [-9.8, 5.93, 48.93], [-12.48, 1.42, 47.73], [-0.49, 3.62, 47.45], [-12.4, 5.91, 47.5], [-0.5, 8.21, 47.47], [-3.18, 8.04, 46.47], [-15.1, 5.93, 46.58], [-3.18, 3.79, 46.47], [-14.99, 1.41, 46.48], [-3.08, 8.17, 43.66], [-15.09, 5.92, 43.66], [-3.08, 3.67, 43.66], [-15.09, 1.43, 43.66], [-1.72, 1.43, 42.68], [-13.73, 8.17, 42.68], [-1.72, 5.92, 42.68], [-13.73, 3.67, 42.68], [-1.75, 1.43, 39.86], [-13.76, 8.17, 39.86], [-1.75, 5.92, 39.86], [-13.76, 3.67, 39.86], [-0.39, 3.67, 38.88], [-12.4, 1.43, 38.88], [-0.39, 8.17, 38.88], [-12.4, 5.92, 38.88], [-0.41, 3.67, 36.06], [-12.42, 1.43, 36.06], [-0.41, 8.17, 36.06], [-12.42, 5.92, 36.06], [-15.06, 5.92, 35.08], [-3.06, 8.17, 35.08], [-15.06, 1.43, 35.08], [-3.06, 3.67, 35.08], [-15.05, 5.93, 32.24], [-3.14, 8.24, 32.28], [-15.06, 1.34, 32.3], [-3.01, 3.82, 32.26], [-13.7, 8.15, 31.14], [-1.72, 1.49, 31.43], [-13.69, 3.6, 31.45], [-1.67, 6.11, 31.21], [-13.25, 8.42, 28.33], [-1.55, 1.51, 28.61], [-13.58, 3.29, 28.65], [-1.88, 6.36, 28.38], [-0.25, 4.12, 28.41], [-12.31, 5.76, 28.36], [-15.99, 8.39, 27.48]], "relaxed_positions_A": [[-10.01, 5.63, 7.24], [-8.01, 7.15, 7.71], [-8.01, 2.68, 7.07], [-10.01, 8.93, 7.77], [-12.01, 7.33, 10.17], [-10.01, 0.1, 10.4], [-10.01, 4.5, 10.36], [-8.0, 1.79, 10.66], [-10.01, 0.14, 13.04], [-8.01, 1.86, 13.36], [-8.01, 6.36, 13.36], [-10.01, 3.58, 13.67], [-12.01, 1.92, 16.01], [-10.01, 3.64, 16.33], [-10.01, 8.14, 16.33], [-8.01, 5.37, 16.64], [-10.01, 3.71, 18.99], [-8.01, 5.43, 19.3], [-8.01, 0.93, 19.3], [-10.01, 7.15, 19.62], [-12.01, 5.48, 21.95], [-9.97, 7.19, 22.24], [-9.99, 2.73, 22.25], [-8.02, 8.88, 22.6], [-10.13, 7.31, 24.98], [-12.0, 0.09, 24.84], [-11.99, 4.57, 25.24], [-10.15, 1.68, 25.4], [-6.0, 5.63, 7.24], [-4.01, 7.15, 7.71], [-4.01, 2.68, 7.07], [-6.01, 8.93, 7.77], [-8.01, 7.33, 10.17], [-6.01, 0.1, 10.4], [-6.0, 4.5, 10.36], [-4.0, 1.79, 10.66], [-6.0, 0.14, 13.04], [-4.0, 1.86, 13.36], [-4.0, 6.36, 13.36], [-6.0, 3.58, 13.67], [-8.01, 1.92, 16.01], [-6.0, 3.64, 16.33], [-6.0, 8.14, 16.33], [-4.0, 5.37, 16.64], [-6.0, 3.71, 18.99], [-4.0, 5.43, 19.3], [-4.0, 0.93, 19.3], [-6.0, 7.15, 19.62], [-8.01, 5.5, 21.97], [-5.99, 7.27, 22.32], [-6.01, 2.71, 22.25], [-4.01, 8.97, 22.61], [-5.98, 7.33, 25.08], [-8.05, 0.01, 25.25], [-8.04, 4.62, 25.2], [-6.13, 1.91, 25.44], [-2.0, 5.63, 7.24], [-0.0, 7.15, 7.71], [-0.0, 2.68, 7.07], [-2.0, 8.93, 7.77], [-4.01, 7.33, 10.17], [-2.0, 0.1, 10.4], [-2.0, 4.5, 10.36], [-16.01, 1.79, 10.66], [-2.0, 0.14, 13.04], [0.0, 1.86, 13.36], [0.0, 6.36, 13.36], [-2.0, 3.58, 13.67], [-4.0, 1.92, 16.01], [-2.0, 3.64, 16.33], [-2.0, 8.14, 16.33], [0.0, 5.37, 16.64], [-2.0, 3.71, 18.99], [0.0, 5.43, 19.3], [0.0, 0.93, 19.3], [-2.0, 7.15, 19.62], [-4.01, 5.53, 21.99], [-2.02, 7.26, 22.32], [-1.99, 2.71, 22.24], [-15.99, 8.89, 22.61], [-2.03, 7.26, 25.02], [-4.02, 0.32, 25.27], [-3.97, 4.61, 25.15], [-1.91, 1.8, 25.42], [-14.01, 5.63, 7.24], [-12.01, 7.15, 7.71], [-12.01, 2.68, 7.07], [-14.01, 8.93, 7.77], [-0.0, 7.33, 10.17], [-14.01, 0.1, 10.4], [-14.01, 4.5, 10.36], [-12.01, 1.79, 10.66], [-14.01, 0.14, 13.04], [-12.01, 1.86, 13.36], [-12.01, 6.36, 13.36], [-14.01, 3.58, 13.67], [-16.01, 1.92, 16.01], [-14.01, 3.64, 16.33], [-14.01, 8.14, 16.33], [-12.01, 5.37, 16.64], [-14.01, 3.71, 18.99], [-12.01, 5.43, 19.3], [-12.01, 0.93, 19.3], [-14.01, 7.15, 19.62], [-16.01, 5.49, 21.96], [-14.05, 7.18, 22.24], [-14.02, 2.7, 22.32], [-12.01, 8.93, 22.43], [-13.91, 7.28, 24.9], [-0.0, 8.89, 25.24], [-15.92, 4.54, 25.22], [-13.82, 1.57, 25.69], [-1.81, 1.43, 48.96], [-4.49, 5.9, 47.77], [-8.51, 8.11, 47.48], [-4.41, 1.41, 47.53], [-8.52, 3.71, 47.5], [-11.2, 3.54, 46.51], [-7.1, 1.42, 46.61], [-11.2, 8.28, 46.5], [-6.99, 5.9, 46.51], [-11.1, 3.67, 43.69], [-7.1, 1.42, 43.69], [-11.1, 8.16, 43.69], [-7.1, 5.91, 43.69], [-9.74, 5.91, 42.72], [-5.74, 3.67, 42.72], [-9.74, 1.42, 42.72], [-5.74, 8.16, 42.72], [-9.77, 5.91, 39.89], [-5.76, 3.67, 39.89], [-9.77, 1.42, 39.89], [-5.76, 8.16, 39.89], [-8.41, 8.16, 38.92], [-4.4, 5.91, 38.92], [-8.41, 3.67, 38.92], [-4.4, 1.42, 38.92], [-8.43, 8.16, 36.09], [-4.43, 5.91, 36.09], [-8.43, 3.67, 36.09], [-4.43, 1.42, 36.09], [-7.07, 1.42, 35.11], [-11.07, 3.67, 35.11], [-7.07, 5.91, 35.11], [-11.07, 8.16, 35.11], [-7.03, 1.32, 32.29], [-11.02, 3.76, 32.3], [-7.0, 5.75, 32.29], [-11.11, 8.23, 32.31], [-5.62, 3.48, 31.2], [-9.63, 6.06, 31.36], [-5.77, 8.04, 31.22], [-9.69, 1.46, 31.39], [-5.22, 3.45, 28.4], [-9.5, 6.16, 28.52], [-5.69, 7.41, 28.45], [-9.92, 1.6, 28.58], [-8.08, 8.71, 27.5], [-4.16, 0.6, 27.57], [-8.03, 3.7, 28.45], [-9.82, 5.92, 48.96], [-12.49, 1.41, 47.77], [-0.5, 3.62, 47.48], [-12.41, 5.91, 47.53], [-0.52, 8.2, 47.5], [-3.19, 8.03, 46.51], [-15.11, 5.92, 46.61], [-3.19, 3.78, 46.5], [-15.0, 1.4, 46.51], [-3.09, 8.16, 43.69], [-15.1, 5.91, 43.69], [-3.09, 3.67, 43.69], [-15.1, 1.42, 43.69], [-1.73, 1.42, 42.72], [-13.74, 8.16, 42.72], [-1.73, 5.91, 42.72], [-13.74, 3.67, 42.72], [-1.76, 1.42, 39.89], [-13.77, 8.16, 39.89], [-1.76, 5.91, 39.89], [-13.77, 3.67, 39.89], [-0.4, 3.67, 38.92], [-12.41, 1.42, 38.92], [-0.4, 8.16, 38.92], [-12.41, 5.91, 38.92], [-0.43, 3.67, 36.09], [-12.43, 1.42, 36.09], [-0.43, 8.16, 36.09], [-12.43, 5.91, 36.09], [-15.08, 5.91, 35.11], [-3.07, 8.16, 35.11], [-15.08, 1.42, 35.11], [-3.07, 3.67, 35.11], [-15.06, 5.93, 32.27], [-3.15, 8.23, 32.3], [-15.07, 1.33, 32.32], [-3.02, 3.82, 32.27], [-13.71, 8.14, 31.16], [-1.73, 1.49, 31.46], [-13.7, 3.6, 31.46], [-1.67, 6.12, 31.23], [-13.24, 8.44, 28.36], [-1.57, 1.5, 28.61], [-13.6, 3.28, 28.66], [-1.88, 6.36, 28.39], [-0.26, 4.12, 28.42], [-12.32, 5.76, 28.37], [-15.98, 8.39, 27.48]], "largest_force_eV_per_A": 0.023}, "notes_on_the_results": {"warnings": ["The slab of InSb carries a field, by which its levels are put 0.13 eV lower at the interface than in its middle. The values are less sure for that.", "InSb's bare levels, and so the dipole, are those of its partly filled plane, and may be far from a real surface's. So may the line-up, where the crystals hardly bond.", "r²SCAN inverts InSb's bands, at least with spin–orbit coupling, so its shifts are those of its p and s levels at Γ, which were told apart once beforehand. Its edges are less sure for that.", "The joined cell has next to no gap in r²SCAN, so the offsets depend on how the states there are filled."]}, "run_times": ["structure search with the learned potential PET-MAD and D3 (208 atoms): 421 s on 16 vCPUs (AMD EPYC).", "r²SCAN+rVV10 potentials and edges of a bulk crystal in our DFT code, 2 runs (2 to 4 atoms): 5 s each on 16 vCPUs (AMD EPYC).", "HSE06 band edges of a bulk crystal in our DFT code, 2 runs (2 to 4 atoms): 6 to 7 s each on 16 vCPUs (AMD EPYC).", "r²SCAN+rVV10 relaxation of a slab in our DFT code, 5 runs (96 to 208 atoms): 146 to 1,208 s each on 16 vCPUs (Intel Xeon).", "r²SCAN+rVV10 single point of a slab in our DFT code, 2 runs (208 atoms): 491 to 584 s each on 60 vCPUs (Intel Xeon).", "r²SCAN+rVV10 single point of a slab in our DFT code, 3 runs (96 to 112 atoms): 157 to 575 s each on 16 vCPUs (Intel Xeon)."]}